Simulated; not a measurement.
{"property": "wetting of a surface by a metal: the energies of its first pseudomorphic layers", "metal": "Os", "substrate": "bare TaC(100)", "series": ["Whole layers on bare TaC(100), by the metal", "Whole layers of Os, by the substrate"], "slab": "The slab was cut from the bulk crystal, with 8 atomic layers. The lowest 2 are held at the bulk's places. Its cell has 16 atoms. ", "method": "Plane-wave PAW DFT, with a dipole correction, a 15×15 k-mesh and 0.15 eV of Gaussian smearing, from which the energies are extrapolated to none. r²SCAN+rVV10 (cutoff 570 eV) chose the structures. PBEsol (420 eV), rev-vdW-DF2 (420 eV) and RPBE (420 eV) relaxed those again wherever they give a value, with no wider search. All are on r²SCAN+rVV10's lattice. In the DFT code each final energy had a search for lower electronic states with collinear spins, which doesn't try every magnetic order. There is no spin–orbit, zero-point or thermal term, and no vibrations were calculated. The free atom is in each method's lowest state, which needn't be the real atom's.", "search": "Each layer has one atom in the face's smallest cell. It was relaxed from several symmetric places on each of the lowest stacks so far. Each method then relaxed the best again from a shifted start with no symmetry, while the other places may be saddles. The face's smallest cell allows nothing with a longer period, such as a slightly denser or looser layer, a dislocation, a ripple, or an alloy or antiferromagnetic order within a layer, any of which could lie lower. The clean face is unreconstructed too, which favours wetting where the real one reconstructs.", "definitions": "A layer's energy is the best stack's with it less the best without it, for each atom, over the unstrained bulk metal. If the first is negative, a whole layer is lower than large islands on this bare surface, so the metal wets it in equilibrium. If it's positive, this pseudomorphic layer alone doesn't wet.", "known_errors": "This method missed our own mark against measurements. In r²SCAN+rVV10 the first layer's sign gave the observed growth in 29 of 35 pairs, and wrongly said 'wets' in 1 and 'does not wet' in 5, while guessing that metals alone are wetted gets 29. Most of the latter misses are cobalt's. Real growth needn't be in equilibrium, and no nitride or carbide was among those pairs. On twelve of their own faces, metals' layers, which should be zero, were within 0.04 eV of it (about 1% of their cohesive energies). The smallest cell can hold a layer that isn't stable. ", "layers'_energies_over_the_bulk_metal_eV": {"layer 1": {"r²SCAN+rVV10": 1.87, "PBEsol": 1.83, "rev-vdW-DF2": 1.71, "RPBE": 1.7}, "layer 2": {"r²SCAN+rVV10": 0.51, "PBEsol": 0.53, "rev-vdW-DF2": 0.49, "RPBE": 0.41}, "layer 3": {"r²SCAN+rVV10": 0.74, "PBEsol": 0.69, "rev-vdW-DF2": 0.68, "RPBE": 0.72}}, "agreement_on_the_sign": {"layer 1": "all 4 methods agree", "layer 2": "all 4 methods agree", "layer 3": "all 4 methods agree"}, "first_layer's_change_of_the_surface_energy_J_per_m2": {"r²SCAN+rVV10": 3.01, "PBEsol": 2.96, "rev-vdW-DF2": 2.76, "RPBE": 2.75}, "first_layer's_binding_against_free_atoms_eV": {"r²SCAN+rVV10": 6.7, "PBEsol": 7.63, "rev-vdW-DF2": 7.0, "RPBE": 5.89}, "free_atom's_unpaired_electrons": {"r²SCAN+rVV10": 4.0, "PBEsol": 4.0, "rev-vdW-DF2": 4.0, "RPBE": 4.0}, "bulk_metal_cohesive_energy_eV": {"r²SCAN+rVV10": 8.56, "PBEsol": 9.46, "rev-vdW-DF2": 8.71, "RPBE": 7.59}, "in_r²SCAN+rVV10": {"surface_cell_ang": [[2.62, -1.747], [1.747, 2.62]], "bulk_metal": "hcp, with a = 2.731 Å and c = 4.309 Å", "principal_strains_of_the_layers_percent": {"against bcc (100) at the same volume per atom": [3.9, 3.9]}, "clean_slab": {"work_function_eV": 3.68}, "with 1 layer": {"neighbours_beneath_from_the_first_layer_up": ["1 C at 1.91 Å, and straight above C at a depth of 1.91 Å"], "top_layer's_other_places_over_this_one_eV": {"1 Ta at 2.32 Å, and straight above Ta at a depth of 2.32 Å": 2.34}, "bader_charges_from_the_first_layer_up_e": [-0.32], "Hirshfeld_moments_from_the_first_layer_up_muB": [0.0], "top_layer's_d_band_centre_within_-10_to_8_eV_of_the_Fermi_level_eV": -1.09, "work_function_eV": 4.24, "atoms_ang": ["Ta 0.000 0.000 2.000", "C 2.184 0.437 2.000", "C 0.000 0.000 4.227", "Ta 2.184 0.437 4.227", "Ta 0.000 0.000 6.427", "C 2.184 0.437 6.457", "C 0.000 0.000 8.644", "Ta 2.184 0.437 8.703", "Ta 0.000 0.000 10.892", "C 2.184 0.437 10.888", "C 0.000 0.000 13.130", "Ta 2.184 0.437 13.067", "Ta 0.000 0.000 15.355", "C 2.184 0.437 15.352", "Ta 2.184 0.437 17.619", "C 0.000 0.000 17.450", "Os 0.000 0.000 19.362"]}, "with 2 layers": {"neighbours_beneath_from_the_first_layer_up": ["1 C at 2.02 Å, and straight above C at a depth of 2.02 Å", "4 Os at 2.59 Å, and straight above Ta at a depth of 3.33 Å"], "bader_charges_from_the_first_layer_up_e": [-0.03, -0.09], "Hirshfeld_moments_from_the_first_layer_up_muB": [0.29, 0.96], "top_layer's_d_band_centre_within_-10_to_8_eV_of_the_Fermi_level_eV": -1.47, "work_function_eV": 5.11, "atoms_ang": ["Ta 0.000 0.000 2.000", "C 2.184 0.437 2.000", "C 0.000 0.000 4.227", "Ta 2.184 0.437 4.227", "Ta 0.000 0.000 6.439", "C 2.184 0.437 6.453", "C 0.000 0.000 8.656", "Ta 2.184 0.437 8.690", "Ta 0.000 0.000 10.897", "C 2.184 0.437 10.893", "C 0.000 0.000 13.122", "Ta 2.184 0.437 13.092", "Ta 0.000 0.000 15.313", "C 2.184 0.437 15.355", "Ta 2.184 0.437 17.523", "C 0.000 0.000 17.514", "Os 0.000 0.000 19.538", "Os 2.184 0.437 20.858"]}, "with 3 layers": {"neighbours_beneath_from_the_first_layer_up": ["1 C at 2.01 Å, and straight above C at a depth of 2.01 Å", "4 Os at 2.77 Å, and straight above Ta at a depth of 3.54 Å", "4 Os at 2.50 Å and 1 Os at 2.78 Å, and straight above Os at a depth of 2.78 Å"], "bader_charges_from_the_first_layer_up_e": [-0.21, 0.08, -0.09], "Hirshfeld_moments_from_the_first_layer_up_muB": [0.15, 0.48, 0.15], "top_layer's_d_band_centre_within_-10_to_8_eV_of_the_Fermi_level_eV": -1.82, "work_function_eV": 4.65, "atoms_ang": ["Ta 0.000 0.000 2.000", "C 2.184 0.437 2.000", "C 0.000 0.000 4.227", "Ta 2.184 0.437 4.227", "Ta 0.000 0.000 6.427", "C 2.184 0.437 6.456", "C 0.000 0.000 8.646", "Ta 2.184 0.437 8.697", "Ta 0.000 0.000 10.896", "C 2.184 0.437 10.881", "C 0.000 0.000 13.126", "Ta 2.184 0.437 13.061", "Ta 0.000 0.000 15.330", "C 2.184 0.437 15.359", "Ta 2.184 0.437 17.582", "C 0.000 0.000 17.457", "Os 2.622 -1.746 19.465", "Os 6.550 1.310 21.117", "Os 8.734 1.747 22.247"]}}, "run_times": ["r²SCAN+rVV10 relaxation of a clean slab (16 atoms): 367 s on 16 vCPUs (Intel Xeon).", "r²SCAN+rVV10 relaxation of whole layers, with the search for lower states, in the DFT code, 7 runs (17 to 19 atoms): 434 to 1,674 s each on 16 vCPUs (AMD EPYC, Intel Xeon).", "r²SCAN+rVV10 relaxation of whole layers from a shifted start, with no symmetry, in the DFT code, 7 runs (17 to 19 atoms): 118 to 1,561 s each on 16 vCPUs (AMD EPYC, Intel Xeon).", "PBEsol relaxation of a clean slab (16 atoms): 26 s on 16 vCPUs (Intel Xeon).", "PBEsol relaxation of whole layers, with the search for lower states, in the DFT code, 3 runs (17 to 19 atoms): 94 to 251 s each on 16 vCPUs (AMD EPYC, Intel Xeon).", "PBEsol relaxation of whole layers from a shifted start, with no symmetry, in the DFT code, 3 runs (17 to 19 atoms): 63 to 154 s each on 16 vCPUs (AMD EPYC, Intel Xeon).", "rev-vdW-DF2 relaxation of a clean slab (16 atoms): 38 s on 16 vCPUs (Intel Xeon).", "rev-vdW-DF2 relaxation of whole layers, with the search for lower states, in the DFT code, 3 runs (17 to 19 atoms): 83 to 237 s each on 16 vCPUs (AMD EPYC, Intel Xeon).", "rev-vdW-DF2 relaxation of whole layers from a shifted start, with no symmetry, in the DFT code, 3 runs (17 to 19 atoms): 51 to 190 s each on 16 vCPUs (AMD EPYC, Intel Xeon).", "RPBE relaxation of a clean slab (16 atoms): 18 s on 16 vCPUs (AMD EPYC).", "RPBE relaxation of whole layers, with the search for lower states, in the DFT code, 3 runs (17 to 19 atoms): 104 to 526 s each on 16 vCPUs (AMD EPYC, Intel Xeon).", "RPBE relaxation of whole layers from a shifted start, with no symmetry, in the DFT code, 3 runs (17 to 19 atoms): 74 to 118 s each on 16 vCPUs (AMD EPYC, Intel Xeon).", "r²SCAN+rVV10 single point of a clean slab, with the search for lower states, in the DFT code (16 atoms): 195 s on 16 vCPUs (AMD EPYC).", "r²SCAN+rVV10 states of a free atom in the DFT code (1 atoms): 363 s on 8 vCPUs (AMD EPYC).", "r²SCAN+rVV10 relaxation of a bulk metal in the DFT code (2 atoms): 18 s on 8 vCPUs (AMD EPYC).", "PBEsol single point of a clean slab, with the search for lower states, in the DFT code (16 atoms): 288 s on 16 vCPUs (Intel Xeon).", "PBEsol states of a free atom in the DFT code (1 atoms): 23 s on 8 vCPUs (AMD EPYC).", "PBEsol relaxation of a bulk metal in the DFT code (2 atoms): 9 s on 8 vCPUs (AMD EPYC).", "rev-vdW-DF2 single point of a clean slab, with the search for lower states, in the DFT code (16 atoms): 115 s on 16 vCPUs (AMD EPYC).", "rev-vdW-DF2 states of a free atom in the DFT code (1 atoms): 43 s on 8 vCPUs (AMD EPYC).", "rev-vdW-DF2 relaxation of a bulk metal in the DFT code (2 atoms): 17 s on 8 vCPUs (AMD EPYC).", "RPBE single point of a clean slab, with the search for lower states, in the DFT code (16 atoms): 131 s on 16 vCPUs (AMD EPYC).", "RPBE states of a free atom in the DFT code (1 atoms): 55 s on 8 vCPUs (AMD EPYC).", "RPBE relaxation of a bulk metal in the DFT code (2 atoms): 9 s on 8 vCPUs (AMD EPYC)."]}